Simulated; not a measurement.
{"material": "Pnma Ni₃B(001) on I4₁/a SrMoO₄(101)", "family": "metals on semiconductors and insulators", "design": {"substrate": "SrMoO4", "film": "Ni3B", "fit": 1}, "method": "One abrupt interface between two stoichiometric slabs in vacuum, at 0 K, with the film strained to the substrate. Indices are on the axes of each space group's standard setting. Each crystal was relaxed beforehand in r²SCAN+rVV10 in VASP. The learned potential PET-MAD ranked its faces and endings, and with D3 chose the arrangement, and but for magnetic metals and some other magnets set the film's thinning and inner displacements and each slab's far face, which DFT holds as they are. r²SCAN+rVV10 in our DFT code (PAW, 480 eV, dipole correction) relaxed up to 6 Å on each side of the interface, and the same atoms of each slab alone, for up to three pairs of endings. The values are those of the pair with the highest work of separation less the cost of its two cuts, which is the potential's less what the bare slabs gain in DFT. Band edges are those of the unstrained bulk crystals in HSE06, plus any spin–orbit shift from r²SCAN in VASP, lined up by the atoms' potentials in each slab's middle, and followed to the interface along any field there.", "check_against_measurements": {"summary": "The barriers were compared with published measurements on 249 pairs, whatever face was measured and with a pair's two barriers related by its measured gap, and were 0.45 eV off for electrons and 0.53 for holes (root mean square), with the largest misses on wide gaps. Their differences between two substrates under one metal beat predicting none, though for electrons only narrowly without the gaps of over 5 eV, but those between two metals on one substrate didn't: they were 0.44 eV off against 0.38, though 70% of those measured at 0.2 eV or more had the right sign. The works were compared with those of 62 pairs, mostly from liquid drops on ceramics or glass and then raised by 28% (the median by which the solid metals' calculated surface energies exceed their liquids' measured surface tensions), and were 0.76 J/m² too high on average, most of all on nitrides, SiC and diamond, and their differences were worse than predicting none (1.04 against 0.54 J/m²). The dipole is unchecked. Where two metals' barriers were calculated to differ by 0.65 eV or more, the measured difference was typically a third of that, so a ranking of metals is the calculation's, and may not hold in real contacts. The 25 electron barriers that were calculated at 0.6 eV or less, with 1.5 eV or more for holes, were 0.5 eV too low on average. About a fifth of the library was added after this comparison: most of its magnets, ordered alloys and semimetals, every crystal of over 24 atoms, and those with Pr, Nd or a noble gas. Eleven electron barriers with those metals, seven of them Cr's, were then 0.77 eV off, or 0.43 without Cr on BN, which was 2.2 eV too low. Three more were stopped unfinished.", "properties": {"electron barrier": {"bar": "missed, with an error in a change of substrate of 0.63 eV, against a bar of 0.40 and 1.31 for predicting no change", "least_change_taken_as_resolved": "0.65 eV"}, "hole barrier": {"bar": "missed, with an error in a change of substrate of 0.80 eV, against a bar of 0.40 and 1.71 for predicting no change", "least_change_taken_as_resolved": "0.8 eV"}}, "failed": {"a barrier's change between two metals on one substrate": "an error of 0.44 eV, against a bar of 0.40 and 0.38 for predicting no change", "work of separation": "an error in a change of 1.04 J/m², against a bar of 0.45 and 0.54 for predicting no change"}}, "known_limit": "Against measurements of liquid metals on crystals with a gap, this method's works of separation did worse than predicting no change. They are those of ideal, clean faces, and can be many times the measured ones, above all on diamond, SiC and nitrides. Our DFT code often warns that a k-mesh, which is shifted off Γ, lacks the crystal's symmetry. For 107 bulk crystals with that warning, the HSE06 gaps were within 0.1 eV of VASP's. Its effect on the slabs is untested.", "warnings": ["Nothing tests how far the two crystals would react in time, or whether this interface could be grown. Other faces, endings or oxygen contents can give very different values."], "caution": "Some of these results are doubtful; see the notes after them.", "substrate": {"formula": "SrMoO4", "space_group": "I4_1/a", "lattice_lengths_A": [5.392, 5.392, 11.893], "face": "(101)", "cells_in_the_ending": 1, "outer_planes_before_relaxing": "SrO, O at 0.5 Å, O at 0.9 Å, MoO at 1.4 Å", "on_the_relaxed_bare_face": "each element's outermost atom lies at a depth of 0.0 Å for O, 0.3 Å for Sr and 1.2 Å for Mo", "hse06_gap_eV": 5.18, "r2scan_rvv10_gap_without_spin_orbit_coupling_eV": 4.1, "spin_orbit_coupling_included": true, "bare_ionisation_energy_eV": 6.68, "bare_electron_affinity_eV": 1.5}, "film": {"formula": "Ni3B", "space_group": "Pnma", "lattice_lengths_A": [5.139, 6.54, 4.328], "face": "(001)", "cells_in_the_ending": 1, "outer_planes_before_relaxing": "B, NiB at 0.7 Å, Ni₂ at 0.9 Å, Ni₃ at 1.8 Å", "on_the_relaxed_bare_face": "each element's outermost atom lies at a depth of 0.0 Å for Ni and 0.2 Å for B", "note": "The lattice lengths are the unstrained crystal's, and the bare levels the strained film's.", "bare_work_function_eV": 4.91}, "fit": "2 cells of Ni₃B(001) on 2 of SrMoO₄(101), with [100] along [010], in 70.4 Å² and 192 atoms; the film is strained by +4.9% and −0.2% in the plane and −2.6% along its normal", "values": {"electron_barrier_eV": 1.21, "hole_barrier_eV": 3.97, "work_of_separation_J_per_m2": 1.11, "shortest_distance_across_A": 1.38, "interface_dipole_eV": 2.2}, "standard_errors": {"work_of_separation_J_per_m2": 0.12, "electron_barrier_eV": 0.03, "hole_barrier_eV": 0.03, "interface_dipole_eV": 0.07, "shortest_distance_across_A": 0.28}, "definitions": {"electron_barrier_eV": "The substrate's conduction edge less the Fermi level.", "hole_barrier_eV": "The Fermi level less the substrate's valence edge.", "work_of_separation_J_per_m2": "The energy to part the interface into two relaxed slabs, with the film still strained.", "shortest_distance_across_A": "The shortest distance between an atom of the substrate and one of the film.", "interface_dipole_eV": "How far joining raises the film's levels against the substrate's, from where a common vacuum level puts them.", "standard_errors": "Rough allowances for tied endings, a field in a slab, charge in r²SCAN's bands or a semimetal's gap on the k-mesh. They aren't statistical, and leave out the method's own error."}, "search": ["the learned potential PET-MAD, with D3's dispersion, relaxed 48 placings of 3 pairs of endings, and has a work of separation of 1.19 J/m² for this one", "SrMoO₄ ends, before relaxing and in one cell of its face, in SrO, O at 0.5 Å, O at 0.9 Å, MoO at 1.4 Å", "Ni₃B ends, before relaxing and in one cell of its face, in B, NiB at 0.7 Å, Ni₂ at 0.9 Å, Ni₃ at 1.8 Å"], "other_endings": ["in the same DFT with Ni₃B ending in NiB, Ni₂ at 0.4 Å, Ni₃ at 1.3 Å, B at 1.6 Å, which ranks 0.02 J/m² behind: electron barrier 1.26 eV, hole barrier 3.92 eV, dipole +2.34 eV and work of separation 0.88 J/m², with a bare work function of 5.10 eV for Ni₃B and Ni–O nearest across (its joined cell's furthest atom, of O, moved 0.94 Å)", "in the same DFT with Ni₃B ending in Ni₃, B at 0.4 Å, NiB at 1.1 Å, Ni₂ at 1.3 Å, which ranks 0.14 J/m² behind: electron barrier 0.81 eV, hole barrier 4.37 eV, dipole +2.60 eV and work of separation 0.92 J/m², with a bare work function of 4.90 eV for Ni₃B and Ni–O nearest across (its joined cell's furthest atom, of Sr, moved 0.72 Å)", "another pair of endings ties with the first, in this ranking or in the potential's alone, so its values could have come first"], "bonding": "shortest distance across 1.38 Å (B–O, the film's atom first); contacts within 1.17 times their covalent radii and 0.7 Å of both atoms' shortest: B–O 1.4 per nm² at 1.38 Å, Ni–O 1.4 per nm² at 1.89 Å, B–Sr 1.4 per nm² at 2.85 Å, Ni–Sr 7.1 per nm² at 2.89–3.54 Å", "structure": {"cell_A": [[5.392, 0.0, 0.0], [0.0, 13.058, 0.0], [0.0, 0.0, 46.08]], "symbols": "Sr O O O Mo O O Mo O O O Sr Sr O O O Mo O O Mo O O O Sr Sr O O O Mo O O Mo O O O Sr Sr O O O Mo O O Mo O O O Sr Sr O O O Mo O O Mo O O O Sr Sr O O O Mo O O Mo O O O Sr Sr O O O Mo O O Mo O O O Sr Sr O O O Mo O O Mo O O O Sr Ni Ni Ni Ni Ni Ni B B Ni Ni Ni Ni Ni Ni B B Ni Ni Ni Ni Ni Ni B B Ni Ni Ni Ni Ni Ni B B Ni Ni Ni Ni Ni Ni B B Ni Ni Ni Ni Ni Ni B B Ni Ni Ni Ni Ni Ni B B Ni Ni Ni Ni Ni Ni B B Ni Ni Ni Ni Ni Ni B B Ni Ni Ni Ni Ni Ni B B Ni Ni Ni Ni Ni Ni B B Ni Ni Ni Ni Ni Ni B B", "substrate_atoms": 96, "positions_from_the_learned_potential_A": [[2.76, 1.5, 7.34], [1.64, 6.13, 7.04], [3.32, 3.85, 7.42], [0.67, 2.8, 7.95], [2.7, 5.31, 8.18], [4.09, 6.39, 8.5], [4.12, 1.33, 9.33], [0.01, 2.55, 9.55], [1.89, 4.92, 9.73], [4.63, 3.97, 10.29], [1.33, 1.98, 10.6], [5.39, 6.34, 10.75], [2.7, 3.67, 11.97], [4.12, 1.54, 12.1], [3.46, 6.07, 12.45], [0.76, 5.15, 12.87], [5.39, 0.96, 13.2], [1.27, 2.17, 13.49], [4.12, 3.58, 14.14], [5.39, 4.78, 14.43], [4.63, 0.6, 14.77], [4.63, 6.2, 15.18], [1.27, 4.21, 15.53], [2.7, 2.08, 15.66], [2.7, 5.9, 16.89], [4.12, 3.77, 17.01], [0.76, 1.77, 17.36], [3.46, 0.85, 17.78], [5.39, 3.19, 18.11], [1.27, 4.4, 18.4], [4.12, 5.8, 19.05], [2.7, 0.48, 19.34], [4.63, 2.82, 19.68], [1.93, 1.9, 20.09], [1.27, 6.44, 20.45], [2.69, 4.31, 20.51], [0.0, 1.58, 21.71], [4.06, 6.0, 21.95], [0.75, 3.98, 22.18], [3.47, 2.99, 22.68], [5.39, 5.39, 22.96], [3.95, 0.19, 23.37], [1.37, 1.51, 23.98], [2.69, 2.65, 24.22], [4.67, 4.98, 24.5], [1.96, 4.07, 24.84], [3.84, 2.05, 25.6], [0.12, 12.89, 25.33], [0.06, 8.03, 7.34], [4.34, 12.66, 7.04], [0.62, 10.38, 7.42], [3.37, 9.33, 7.95], [0.0, 11.83, 8.18], [1.4, 12.91, 8.5], [1.42, 7.86, 9.33], [2.71, 9.08, 9.55], [4.59, 11.45, 9.73], [1.94, 10.5, 10.29], [4.03, 8.51, 10.6], [2.69, 12.87, 10.75], [5.39, 10.2, 11.97], [1.42, 8.07, 12.1], [0.76, 12.6, 12.45], [3.46, 11.68, 12.87], [2.7, 7.49, 13.2], [3.97, 8.7, 13.49], [1.42, 10.11, 14.14], [2.7, 11.31, 14.43], [1.93, 7.12, 14.77], [1.93, 12.73, 15.18], [3.97, 10.73, 15.53], [5.39, 8.61, 15.66], [5.39, 12.43, 16.89], [1.42, 10.3, 17.01], [3.46, 8.3, 17.36], [0.76, 7.38, 17.78], [2.7, 9.72, 18.11], [3.97, 10.93, 18.4], [1.42, 12.33, 19.05], [5.39, 7.01, 19.34], [1.93, 9.35, 19.68], [4.63, 8.43, 20.09], [3.94, 12.95, 20.47], [0.0, 10.82, 20.54], [2.69, 8.15, 21.79], [1.39, 12.51, 21.95], [3.52, 10.56, 22.31], [0.74, 9.65, 22.86], [2.73, 11.98, 23.0], [1.25, 6.63, 23.27], [4.11, 8.09, 24.13], [0.04, 9.22, 24.43], [2.04, 11.58, 24.55], [4.81, 10.54, 25.46], [1.34, 8.47, 25.42], [2.7, 6.37, 25.26], [1.22, 5.43, 39.04], [2.59, 9.9, 39.01], [2.58, 7.5, 39.01], [5.11, 9.94, 38.33], [5.11, 7.46, 38.33], [3.52, 5.43, 38.11], [1.36, 8.7, 37.98], [0.04, 5.43, 37.49], [3.28, 8.7, 37.05], [1.64, 4.19, 37.01], [1.64, 6.68, 37.02], [4.43, 4.21, 36.17], [4.43, 6.66, 36.17], [0.58, 8.7, 36.09], [2.81, 5.43, 35.85], [4.09, 8.7, 35.22], [0.93, 5.43, 35.0], [2.5, 9.93, 34.93], [2.5, 7.46, 34.94], [5.21, 9.93, 34.07], [5.2, 7.47, 34.07], [3.62, 5.43, 33.98], [1.41, 8.7, 33.74], [0.13, 5.43, 33.16], [3.31, 8.7, 32.92], [1.72, 4.2, 32.83], [1.72, 6.66, 32.83], [4.43, 4.2, 31.96], [4.38, 6.67, 31.98], [0.56, 8.72, 31.92], [2.82, 5.43, 31.63], [4.06, 8.71, 31.04], [0.94, 5.43, 30.83], [2.43, 9.91, 30.7], [2.45, 7.47, 30.72], [5.26, 9.94, 29.83], [5.31, 7.48, 29.94], [3.73, 5.45, 29.81], [1.43, 8.7, 29.32], [0.24, 5.36, 28.96], [3.39, 8.68, 28.81], [1.79, 4.17, 28.47], [1.74, 6.64, 28.52], [4.47, 4.15, 27.76], [4.63, 6.69, 27.84], [1.44, 8.69, 27.27], [3.11, 5.48, 27.91], [5.24, 8.67, 28.23], [1.22, 11.96, 39.04], [2.59, 3.37, 39.01], [2.58, 0.97, 39.01], [5.11, 3.41, 38.33], [5.11, 0.93, 38.33], [3.52, 11.96, 38.11], [1.36, 2.17, 37.98], [0.04, 11.96, 37.49], [3.28, 2.17, 37.05], [1.64, 10.72, 37.01], [1.64, 0.15, 37.02], [4.43, 10.73, 36.17], [4.43, 0.13, 36.17], [0.58, 2.17, 36.09], [2.81, 11.96, 35.85], [4.09, 2.17, 35.22], [0.93, 11.96, 35.0], [2.5, 3.4, 34.93], [2.5, 0.94, 34.94], [5.21, 3.4, 34.07], [5.2, 0.94, 34.07], [3.62, 11.96, 33.98], [1.41, 2.17, 33.74], [0.13, 11.96, 33.16], [3.31, 2.17, 32.92], [1.72, 10.73, 32.83], [1.72, 0.13, 32.83], [4.38, 10.73, 31.95], [4.43, 0.12, 31.96], [0.62, 2.17, 31.89], [2.82, 11.97, 31.61], [4.12, 2.16, 31.05], [0.93, 11.95, 30.8], [2.52, 3.41, 30.72], [2.54, 0.91, 30.69], [5.3, 3.4, 29.88], [5.32, 0.92, 29.91], [3.69, 11.87, 29.75], [1.48, 2.17, 29.52], [0.19, 11.95, 28.9], [3.35, 2.2, 28.74], [1.75, 10.73, 28.49], [1.77, 0.13, 28.46], [4.6, 10.66, 27.56], [4.35, 0.21, 27.91], [0.53, 2.15, 27.78], [3.06, 11.9, 27.77], [4.12, 2.14, 26.95]], "relaxed_positions_A": [[2.76, 1.5, 7.34], [1.64, 6.13, 7.04], [3.32, 3.85, 7.42], [0.67, 2.8, 7.95], [2.7, 5.31, 8.18], [4.09, 6.39, 8.5], [4.12, 1.33, 9.33], [0.01, 2.55, 9.55], [1.89, 4.92, 9.73], [4.63, 3.97, 10.29], [1.33, 1.98, 10.6], [5.39, 6.34, 10.75], [2.7, 3.67, 11.97], [4.12, 1.54, 12.1], [3.46, 6.07, 12.45], [0.76, 5.15, 12.87], [5.39, 0.96, 13.2], [1.27, 2.17, 13.49], [4.12, 3.58, 14.14], [5.39, 4.78, 14.43], [4.63, 0.6, 14.77], [4.63, 6.2, 15.18], [1.27, 4.21, 15.53], [2.7, 2.08, 15.66], [2.7, 5.9, 16.89], [4.12, 3.77, 17.01], [0.76, 1.77, 17.36], [3.46, 0.85, 17.78], [5.39, 3.19, 18.11], [1.27, 4.4, 18.4], [4.12, 5.8, 19.05], [2.7, 0.48, 19.34], [4.63, 2.82, 19.68], [1.93, 1.9, 20.09], [1.27, 6.43, 20.43], [2.69, 4.3, 20.55], [0.01, 1.57, 21.76], [4.08, 5.99, 21.89], [0.74, 3.97, 22.18], [3.45, 2.97, 22.7], [5.38, 5.39, 22.95], [3.99, 0.15, 23.36], [1.37, 1.52, 24.03], [2.67, 2.68, 24.26], [4.62, 4.98, 24.47], [1.93, 4.11, 24.85], [3.83, 2.07, 25.61], [0.13, 12.86, 25.36], [0.06, 8.03, 7.34], [4.34, 12.66, 7.04], [0.62, 10.38, 7.42], [3.37, 9.33, 7.95], [0.0, 11.83, 8.18], [1.4, 12.91, 8.5], [1.42, 7.86, 9.33], [2.71, 9.08, 9.55], [4.59, 11.45, 9.73], [1.94, 10.5, 10.29], [4.03, 8.51, 10.6], [2.69, 12.87, 10.75], [5.39, 10.2, 11.97], [1.42, 8.07, 12.1], [0.76, 12.6, 12.45], [3.46, 11.68, 12.87], [2.7, 7.49, 13.2], [3.97, 8.7, 13.49], [1.42, 10.11, 14.14], [2.7, 11.31, 14.43], [1.93, 7.12, 14.77], [1.93, 12.73, 15.18], [3.97, 10.73, 15.53], [5.39, 8.61, 15.66], [5.39, 12.43, 16.89], [1.42, 10.3, 17.01], [3.46, 8.3, 17.36], [0.76, 7.38, 17.78], [2.7, 9.72, 18.11], [3.97, 10.93, 18.4], [1.42, 12.33, 19.05], [5.39, 7.01, 19.34], [1.93, 9.35, 19.68], [4.63, 8.43, 20.09], [3.96, 12.96, 20.45], [0.03, 10.82, 20.57], [2.72, 8.14, 21.8], [1.43, 12.53, 21.93], [3.52, 10.54, 22.24], [0.78, 9.56, 22.72], [2.75, 11.96, 22.99], [1.25, 6.62, 23.26], [4.12, 8.02, 24.03], [0.05, 9.18, 24.29], [2.03, 11.54, 24.51], [4.75, 10.57, 25.11], [1.29, 8.51, 25.41], [2.68, 6.42, 25.28], [1.18, 5.46, 39.09], [2.55, 9.92, 39.05], [2.55, 7.53, 39.05], [5.08, 9.96, 38.37], [5.08, 7.49, 38.37], [3.49, 5.46, 38.15], [1.33, 8.72, 38.02], [0.01, 5.46, 37.54], [3.24, 8.72, 37.09], [1.61, 4.22, 37.06], [1.61, 6.7, 37.06], [4.4, 4.23, 36.22], [4.4, 6.69, 36.22], [0.55, 8.72, 36.13], [2.78, 5.46, 35.9], [4.06, 8.72, 35.27], [0.9, 5.46, 35.05], [2.46, 9.96, 34.98], [2.46, 7.49, 34.98], [5.17, 9.95, 34.11], [5.17, 7.5, 34.11], [3.59, 5.46, 34.02], [1.38, 8.72, 33.78], [0.1, 5.46, 33.2], [3.28, 8.72, 32.96], [1.69, 4.23, 32.87], [1.69, 6.69, 32.87], [4.4, 4.23, 32.01], [4.36, 6.7, 32.01], [0.54, 8.74, 31.97], [2.79, 5.46, 31.68], [4.04, 8.73, 31.08], [0.91, 5.45, 30.86], [2.39, 9.93, 30.75], [2.41, 7.5, 30.76], [5.27, 9.96, 29.92], [5.31, 7.5, 29.97], [3.68, 5.46, 29.85], [1.41, 8.73, 29.33], [0.21, 5.42, 28.97], [3.37, 8.72, 28.89], [1.73, 4.2, 28.49], [1.76, 6.68, 28.54], [4.48, 4.19, 27.79], [4.55, 6.74, 27.89], [1.39, 8.74, 27.28], [3.08, 5.47, 27.93], [5.21, 8.72, 28.28], [1.18, 11.99, 39.09], [2.55, 3.39, 39.05], [2.55, 1.0, 39.05], [5.08, 3.43, 38.37], [5.08, 0.96, 38.37], [3.49, 11.99, 38.15], [1.33, 2.2, 38.02], [0.01, 11.99, 37.54], [3.24, 2.2, 37.09], [1.61, 10.74, 37.06], [1.61, 0.17, 37.06], [4.4, 10.76, 36.22], [4.4, 0.16, 36.22], [0.55, 2.19, 36.13], [2.78, 11.99, 35.9], [4.06, 2.2, 35.27], [0.9, 11.99, 35.05], [2.46, 3.43, 34.98], [2.46, 0.96, 34.98], [5.17, 3.42, 34.11], [5.17, 0.97, 34.11], [3.59, 11.99, 34.02], [1.38, 2.19, 33.78], [0.1, 11.99, 33.2], [3.28, 2.19, 32.96], [1.69, 10.76, 32.87], [1.69, 0.16, 32.87], [4.35, 10.75, 32.0], [4.39, 0.15, 32.01], [0.61, 2.2, 31.94], [2.79, 11.99, 31.66], [4.1, 2.19, 31.09], [0.9, 11.98, 30.84], [2.5, 3.43, 30.75], [2.52, 0.95, 30.73], [5.28, 3.43, 29.93], [5.29, 0.96, 29.96], [3.63, 11.91, 29.81], [1.47, 2.2, 29.55], [0.16, 12.0, 28.95], [3.35, 2.25, 28.77], [1.73, 10.77, 28.53], [1.73, 0.18, 28.5], [4.52, 10.72, 27.76], [4.31, 0.25, 27.94], [0.51, 2.17, 27.81], [3.0, 11.95, 27.78], [4.12, 2.15, 26.96]], "largest_force_eV_per_A": 0.075}, "notes_on_the_results": {"warnings": ["The joined cell has rearranged, moving an atom of B in Ni₃B by 1.8 Å, and another search could end elsewhere.", "Alone, the slab of Ni₃B has rearranged, moving an atom of B by 1.8 Å, much as in the joined cell. Its bare levels are that slab's, and the work is measured against it."]}, "run_times": ["structure search with the learned potential PET-MAD and D3 (192 atoms): 451 s on 16 vCPUs (AMD EPYC).", "r²SCAN+rVV10 potentials and edges of a bulk crystal in our DFT code (12 atoms): 10 s on 16 vCPUs (Intel Xeon).", "HSE06 band edges of a bulk crystal in our DFT code (12 atoms): 11 s on 16 vCPUs (AMD EPYC).", "r²SCAN+rVV10 relaxation of a slab in our DFT code, 7 runs (96 to 192 atoms): 150 to 1,329 s each on 16 vCPUs (Intel Xeon).", "r²SCAN+rVV10 single point of a slab in our DFT code, 3 runs (192 atoms): 339 to 420 s each on 60 vCPUs (AMD EPYC).", "r²SCAN+rVV10 single point of a slab in our DFT code, 4 runs (96 atoms): 129 to 277 s each on 16 vCPUs (Intel Xeon)."]}